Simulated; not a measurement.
{"formula": "YScAu", "space_group": "Pnma", "property": "plasma frequency and Fermi velocity", "method": {"name": "r²SCAN", "program": "The DFT code and BoltzTraP2 26.3.1", "known_error": "In our tests on 28 metals, its plasma frequencies missed the measured ones by 13% in the median and were mostly too high, most of all in the magnets Fe and FeSn, at 1.7 and 2.6 times the measured."}, "notes": ["BoltzTraP2 interpolated the bands from 340 irreducible k-points. The sums over the Fermi surface are at 300 K, without spin–orbit coupling. The plasma frequency is Drude's, unscreened. All electrons are taken to have one mean free path λ, which isn't calculated. Correlations that make electrons heavier are left out."], "caution": "The crystal's structure or ground state is in some doubt; see the notes after the results.", "values": {"plasma_frequency_eV": 2.04, "rms_fermi_velocity_1e5_m_per_s": 2.68, "resistivity_times_mean_free_path_1e-16_ohm_m2": 36.2, "lowest_plasma_frequency_eV": 1.72, "highest_plasma_frequency_eV": 2.38, "resistivity_times_mean_free_path_along_best_axis_1e-16_ohm_m2": 31.6, "resistivity_times_mean_free_path_along_worst_axis_1e-16_ohm_m2": 45.3}, "structure": {"cell": {"a": 7.055, "b": 4.773, "c": 8.472}, "sites": [["Y", "4c", 0.0209, 0.25, 0.1785], ["Sc", "4c", 0.142, 0.25, 0.5767], ["Au", "4c", 0.258, 0.25, 0.8967]], "relaxed_in": "r²SCAN", "starting_structure": "a guess, made by putting other elements into another crystal's structure, and relaxing or resizing it with learned potentials"}, "ground_state": {"method": "r²SCAN", "program": "dft", "energy_above_hull_meV_per_atom": 0, "magnetic_order": "none"}, "notes_on_the_results": {"notes": ["The plasma frequency is 2.38 eV along b, 1.98 along a and 1.72 along c, with a root mean square of 2.04. On their own k-mesh, these sums have 0.53 states per eV and atom at the Fermi level.", "The resistivity times λ is 31.6 × 10⁻¹⁶ Ω m² along b, 34.3 along a and 45.3 along c, with a harmonic mean of 36.2.", "The remaining notes are on the crystal's structure and ground state.", "Learned potentials relaxed some other structures of this formula and put them higher, and DFT didn't calculate them, so one may still be lower."]}, "run_times": {"this_property": ["r²SCAN single point with band energies, 5 runs (12 atoms, 160 k-points): from 12 s (bands at 60 k-points) to 23 s (bands at 320 k-points) on 16 vCPUs (AMD EPYC), summing to 1.7 min.", "BoltzTraP2, band interpolation and Boltzmann transport, 3 runs (12 atoms, 8 bands): from 3 s (60 irreducible k-points) to 5 s (340 irreducible k-points) on 4 vCPUs (AMD EPYC), summing to 12 s.", "Together these used 27 vCPU-minutes."]}}